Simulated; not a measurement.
{"material": "amorphous Al₅₂Si₂₅Y₂₃ oxide", "family": "silicate, aluminate and oxynitride glasses", "design": {"Al": 52, "Mg": 0, "Sr": 0, "La": 0, "Y": 23, "Sc": 0, "Ta": 0, "Ti": 0, "nitrogen": 0}, "nominal_atomic_percent": {"Al": 19.81, "Si": 9.52, "Y": 8.76, "O": 61.91}, "method": "One small cell of this glass, which a learned potential quenched from the melt. r²SCAN in the DFT code relaxed the atoms without spin, in a cell whose volume the potential had set, and HSE06 was run on the result. A gap lies between a cell's highest filled and lowest empty levels at Γ, so tail and defect states count. The formation energy is from the elements' crystals and O₂ and N₂ molecules, with no correction. The quench is many orders of magnitude faster than any real melt's, and the glass has no hydrogen or pores, so a deposited film may be denser or lighter. This composition may crystallise or unmix when it is really melted.", "check_against_measurements": "None of these values has been checked against measurements.", "atoms_in_the_cell": {"Al": 17, "O": 52, "Si": 8, "Y": 7}, "shows_crystalline_order": false, "formation_energy_ev_per_atom": -3.222, "r2scan_gap_ev": 4.423, "hse06_gap_ev": 5.497, "relaxation": {"converged": true, "steps": 8, "energy_change_ev": -0.076, "largest_force_left_ev_per_angstrom": 0.038}, "structure_from_the_learned_potential": {"cubic_cell_side_angstrom": 10.26, "positions_angstrom": {"Al": [[5.478, 3.261, 1.044], [8.691, 1.417, 3.728], [2.485, 6.178, 2.436], [9.237, 4.109, 4.653], [8.273, 9.977, 10.087], [7.122, 5.265, 2.291], [1.979, 3.558, 0.451], [3.286, 9.406, 8.98], [0.38, 9.744, 5.436], [9.012, 3.518, 1.574], [10.191, 5.731, 10.075], [3.387, 1.402, 1.246], [5.355, 7.792, 3.405], [2.042, 3.571, 4.684], [8.008, 9.42, 7.465], [7.491, 6.888, 8.661], [4.567, 5.144, 3.7]], "O": [[3.038, 8.02, 10.003], [5.042, 4.656, 5.35], [1.774, 9.562, 8.182], [5.579, 3.125, 9.498], [0.41, 3.075, 4.411], [6.866, 0.456, 0.61], [2.807, 0.372, 2.74], [7.623, 8.568, 9.154], [8.309, 4.899, 6.081], [5.179, 8.068, 5.221], [10.062, 6.962, 0.984], [5.617, 9.158, 2.431], [2.346, 5.62, 0.728], [8.782, 5.76, 9.002], [9.831, 0.126, 4.031], [7.854, 0.691, 8.527], [9.037, 7.468, 3.37], [3.872, 0.469, 10.0], [0.88, 1.69, 7.761], [9.243, 1.876, 2.091], [5.959, 2.601, 7.025], [10.122, 4.027, 7.703], [1.997, 0.073, 5.283], [1.1, 6.376, 8.881], [3.688, 5.961, 8.572], [8.657, 4.591, 2.988], [6.403, 6.356, 3.65], [10.051, 0.093, 9.752], [8.823, 9.186, 1.397], [6.719, 9.899, 6.349], [2.261, 3.578, 8.952], [7.374, 3.871, 0.931], [4.497, 9.538, 7.581], [9.748, 9.912, 7.038], [5.61, 4.21, 2.615], [3.638, 3.241, 1.047], [0.347, 7.985, 5.456], [0.135, 4.12, 0.583], [5.132, 1.582, 1.935], [8.09, 2.66, 4.81], [2.755, 4.798, 3.581], [4.576, 0.315, 5.004], [0.149, 5.62, 4.814], [7.046, 0.828, 3.402], [2.249, 3.761, 6.476], [1.399, 7.345, 3.094], [3.311, 2.334, 4.429], [7.481, 6.732, 1.305], [4.092, 6.72, 2.867], [8.108, 7.556, 7.016], [1.643, 1.837, 0.923], [6.389, 5.63, 7.99]], "Si": [[5.188, 9.468, 6.082], [8.797, 7.588, 1.735], [6.218, 0.34, 2.095], [0.184, 7.083, 4.098], [2.611, 6.544, 9.574], [0.489, 0.223, 8.28], [3.082, 0.727, 4.322], [1.266, 3.253, 7.704]], "Y": [[10.037, 6.235, 6.982], [4.374, 4.178, 7.777], [5.744, 1.076, 8.781], [5.872, 2.418, 4.868], [7.792, 3.782, 8.032], [0.479, 0.274, 1.832], [6.627, 6.263, 5.828]]}}, "structure_relaxed_by_dft": {"cubic_cell_side_angstrom": 10.26, "positions_angstrom": {"Al": [[5.463, 3.251, 1.052], [8.702, 1.413, 3.739], [2.494, 6.182, 2.445], [9.265, 4.107, 4.654], [8.257, 9.964, 10.094], [7.122, 5.246, 2.308], [1.963, 3.521, 0.438], [3.271, 9.409, 8.984], [0.39, 9.759, 5.445], [9.004, 3.508, 1.577], [10.193, 5.726, 10.062], [3.39, 1.393, 1.242], [5.375, 7.791, 3.387], [2.064, 3.557, 4.678], [7.999, 9.422, 7.471], [7.491, 6.876, 8.668], [4.572, 5.158, 3.712]], "O": [[2.991, 8.042, 10.034], [5.052, 4.661, 5.363], [1.761, 9.582, 8.188], [5.546, 3.1, 9.503], [0.435, 3.084, 4.412], [6.859, 0.48, 0.594], [2.786, 0.377, 2.747], [7.588, 8.565, 9.148], [8.294, 4.914, 6.052], [5.179, 8.075, 5.212], [10.035, 6.963, 0.958], [5.633, 9.167, 2.427], [2.338, 5.623, 0.743], [8.787, 5.746, 8.977], [9.834, 0.122, 4.039], [7.871, 0.69, 8.534], [9.048, 7.461, 3.359], [3.876, 0.472, 9.983], [0.818, 1.716, 7.795], [9.28, 1.874, 2.109], [5.993, 2.618, 7.018], [10.163, 4.067, 7.62], [1.999, 0.111, 5.301], [1.115, 6.371, 8.878], [3.721, 5.996, 8.618], [8.655, 4.568, 2.995], [6.401, 6.34, 3.661], [10.033, 0.061, 9.766], [8.78, 9.179, 1.408], [6.682, 9.916, 6.395], [2.268, 3.577, 8.946], [7.364, 3.857, 0.954], [4.466, 9.505, 7.573], [9.746, 9.905, 7.046], [5.605, 4.201, 2.63], [3.616, 3.227, 1.051], [0.363, 8.001, 5.446], [0.13, 4.109, 0.569], [5.115, 1.569, 1.931], [8.118, 2.65, 4.844], [2.765, 4.81, 3.599], [4.576, 0.321, 5.011], [0.135, 5.635, 4.83], [7.052, 0.869, 3.381], [2.302, 3.71, 6.472], [1.399, 7.332, 3.094], [3.344, 2.339, 4.407], [7.467, 6.713, 1.322], [4.106, 6.723, 2.851], [8.107, 7.566, 7.013], [1.641, 1.794, 0.882], [6.396, 5.611, 7.983]], "Si": [[5.165, 9.464, 6.084], [8.779, 7.581, 1.734], [6.222, 0.355, 2.084], [0.186, 7.087, 4.1], [2.608, 6.547, 9.599], [0.471, 0.228, 8.299], [3.082, 0.739, 4.322], [1.288, 3.256, 7.687]], "Y": [[10.04, 6.275, 6.972], [4.382, 4.201, 7.799], [5.747, 1.066, 8.768], [5.882, 2.426, 4.864], [7.825, 3.776, 7.936], [0.489, 0.255, 1.82], [6.625, 6.284, 5.832]]}}, "run_times": ["a learned potential's quench at 7 K/ps in LAMMPS, 4 melts to a run, 4 runs (399 atoms): 3,765 to 4,836 s each on 4 vCPUs (AMD EPYC).", "a learned potential's quench of 6 small cells in LAMMPS (79 atoms): 269 s on 4 vCPUs (AMD EPYC).", "r²SCAN relaxation, 6 runs (79 to 84 atoms): 19 to 48 s each on 16 vCPUs (AMD EPYC, Intel Xeon).", "r²SCAN single point, 6 runs (79 to 84 atoms): 5 to 12 s each on 16 vCPUs (AMD EPYC).", "HSE06 single point, 6 runs (79 to 84 atoms): 11 to 21 s each on 16 vCPUs (AMD EPYC, Intel Xeon)."]}